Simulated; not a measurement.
{"series": "Wet etching by HO₂⁻, as an oxidant, with 3 further water molecules: Si(SiH₃)–SiH₃, with H or F on the centre", "what_changes": "the number of F groups on the centre", "about": "These values are gathered from the members' own records, and the series may have further members that aren't given here. A pair of members is compared in the methods that have both. The methods disagree on it if two put it in opposite orders, each by more than any stated margin, and it's otherwise too close to tell if one is within that margin. Signs are counted likewise. A percentage is null where the mean size is within the margin. Agreement between methods doesn't show that they're right.", "quantities": [{"quantity": "the free-energy barrier at 25 °C, in kJ/mol, as the largest rise from the separate reactants, their complex or an intermediate", "methods_and_checks": ["Each cluster is a free molecule, whose name gives the bond that breaks after a dash, or as atoms 1 and 2 of its SMILES, and one step's rate isn't a film's etch rate. The functionals' values are def2-TZVPD single points by PySCF 2.15.1, in SMD water unless another continuum is named, on B3LYP-D4's structures, which a learned potential proposed, and with B3LYP-D4's vibrations. Any CCSD(T) is Psi4 1.11's DLPNO, with MP2's correction to the basis limit and ωB97M-V's solvation. The separate reactants are the cluster alone, and the etchant with its waters, each at 1 mol/L but for water, which is pure. Every method's barrier is along the path whose top is the lowest found by ωB97M-V, though it may start from a minimum beside that path, and every method's highest free energy is on that same path, which needn't be the lowest by the other methods. These calculations missed their check against measurements. ωB97M-V's barriers are 13 kJ/mol (17%) off on average for molecules in water, and order 49 of 53 clearly different pairs rightly, but its differences are about as far off as the measured ones are large. Against films' etch rates it's 27 kJ/mol (30%) off for Si, Ge and their compounds, and 44 (54%) too low for metals' oxides. It orders only 24 of 35 clear pairs of films rightly, and wrongly makes nitride faster than silica in dilute HF, and Ge slower than Si in H₂O₂.", "In our oxidations by peroxides, ωB97M-V is on average 14 kJ/mol (about 12% of the barrier) above CCSD(T) at 100 highest saddles whose O–O is over 1.7 Å, by up to 49, but on average level with it at 292 shorter ones. So a barrier with a long O–O is probably too high, and its choice between two mechanisms with unlike O–O lengths is unreliable.", "The products' complex is the lowest oxidised form that was found, which may lie further steps beyond the last saddle."], "members": [{"member": "SiH₂(SiH₃)–SiH₃", "note": "Oxidation in several steps.", "ωB97M-V": 62.1, "PBE0-D3(BJ)": 55.7, "r²SCAN-D4": 40.2, "LC-ωPBE-D3(BJ)": 87.9, "CCSD(T)": 55.9, "ωB97M-V in C-PCM": 55.3}, {"member": "SiH(SiH₃)F–SiH₃", "note": "Oxidation in several steps. Its record lists a doubt.", "ωB97M-V": 33.0, "PBE0-D3(BJ)": 38.0, "r²SCAN-D4": 31.7, "LC-ωPBE-D3(BJ)": 49.1, "CCSD(T)": 40.7, "ωB97M-V in C-PCM": 33.2}, {"member": "Si(SiH₃)F₂–SiH₃", "note": "Oxidation in several steps. Its record lists a doubt.", "ωB97M-V": 31.6, "PBE0-D3(BJ)": 40.7, "r²SCAN-D4": 32.9, "LC-ωPBE-D3(BJ)": 44.4, "CCSD(T)": 41.0, "ωB97M-V in C-PCM": 31.9}], "agreement": {"margin": 4.0, "all methods": {"on_each_member's_sign": {"agree": 3, "disagree": 0}, "on_each_pair's_order": {"agree": 2, "disagree": 0, "too_close_to_tell": 1}}, "PBE0-D3(BJ) against ωB97M-V": {"on_each_member's_sign": {"agree": 3, "disagree": 0}, "on_each_pair's_order": {"agree": 2, "disagree": 0, "too_close_to_tell": 1}, "mean_difference": 2.57, "mean_absolute_difference_as_percent_of_the_mean_size": 16.2, "mean_absolute_difference_in_changes_between_members_as_percent_of_their_mean_size": 50.8}, "r²SCAN-D4 against ωB97M-V": {"on_each_member's_sign": {"agree": 3, "disagree": 0}, "on_each_pair's_order": {"agree": 2, "disagree": 0, "too_close_to_tell": 1}, "mean_difference": -7.3, "mean_absolute_difference_as_percent_of_the_mean_size": 19.3, "mean_absolute_difference_in_changes_between_members_as_percent_of_their_mean_size": 76.1}, "LC-ωPBE-D3(BJ) against ωB97M-V": {"on_each_member's_sign": {"agree": 3, "disagree": 0}, "on_each_pair's_order": {"agree": 2, "disagree": 0, "too_close_to_tell": 1}, "mean_difference": 18.2, "mean_absolute_difference_as_percent_of_the_mean_size": 43.2, "mean_absolute_difference_in_changes_between_members_as_percent_of_their_mean_size": 42.6}, "CCSD(T) against ωB97M-V": {"on_each_member's_sign": {"agree": 3, "disagree": 0}, "on_each_pair's_order": {"agree": 2, "disagree": 0, "too_close_to_tell": 1}, "mean_difference": 3.63, "mean_absolute_difference_as_percent_of_the_mean_size": 18.4, "mean_absolute_difference_in_changes_between_members_as_percent_of_their_mean_size": 51.1}, "ωB97M-V in C-PCM against ωB97M-V": {"on_each_member's_sign": {"agree": 3, "disagree": 0}, "on_each_pair's_order": {"agree": 2, "disagree": 0, "too_close_to_tell": 1}, "mean_difference": -2.1, "mean_absolute_difference_as_percent_of_the_mean_size": 5.8, "mean_absolute_difference_in_changes_between_members_as_percent_of_their_mean_size": 23.3}}}, {"quantity": "the path's highest free energy above the separate reactants at 25 °C, in kJ/mol", "methods_and_checks": ["Each cluster is a free molecule, whose name gives the bond that breaks after a dash, or as atoms 1 and 2 of its SMILES, and one step's rate isn't a film's etch rate. The functionals' values are def2-TZVPD single points by PySCF 2.15.1, in SMD water unless another continuum is named, on B3LYP-D4's structures, which a learned potential proposed, and with B3LYP-D4's vibrations. Any CCSD(T) is Psi4 1.11's DLPNO, with MP2's correction to the basis limit and ωB97M-V's solvation. The separate reactants are the cluster alone, and the etchant with its waters, each at 1 mol/L but for water, which is pure. Every method's barrier is along the path whose top is the lowest found by ωB97M-V, though it may start from a minimum beside that path, and every method's highest free energy is on that same path, which needn't be the lowest by the other methods. These calculations missed their check against measurements. ωB97M-V's barriers are 13 kJ/mol (17%) off on average for molecules in water, and order 49 of 53 clearly different pairs rightly, but its differences are about as far off as the measured ones are large. Against films' etch rates it's 27 kJ/mol (30%) off for Si, Ge and their compounds, and 44 (54%) too low for metals' oxides. It orders only 24 of 35 clear pairs of films rightly, and wrongly makes nitride faster than silica in dilute HF, and Ge slower than Si in H₂O₂.", "In our oxidations by peroxides, ωB97M-V is on average 14 kJ/mol (about 12% of the barrier) above CCSD(T) at 100 highest saddles whose O–O is over 1.7 Å, by up to 49, but on average level with it at 292 shorter ones. So a barrier with a long O–O is probably too high, and its choice between two mechanisms with unlike O–O lengths is unreliable.", "The products' complex is the lowest oxidised form that was found, which may lie further steps beyond the last saddle."], "members": [{"member": "SiH₂(SiH₃)–SiH₃", "ωB97M-V": 62.1, "PBE0-D3(BJ)": 55.7, "r²SCAN-D4": 40.2, "LC-ωPBE-D3(BJ)": 87.9, "CCSD(T)": 55.9, "ωB97M-V in C-PCM": 55.3}, {"member": "SiH(SiH₃)F–SiH₃", "ωB97M-V": 33.0, "PBE0-D3(BJ)": 38.0, "r²SCAN-D4": 31.7, "LC-ωPBE-D3(BJ)": 41.0, "CCSD(T)": 40.7, "ωB97M-V in C-PCM": 33.2}, {"member": "Si(SiH₃)F₂–SiH₃", "ωB97M-V": 31.6, "PBE0-D3(BJ)": 40.7, "r²SCAN-D4": 32.9, "LC-ωPBE-D3(BJ)": 38.9, "CCSD(T)": 41.0, "ωB97M-V in C-PCM": 31.5}], "agreement": {"margin": 4.0, "all methods": {"on_each_member's_sign": {"agree": 3, "disagree": 0}, "on_each_pair's_order": {"agree": 2, "disagree": 0, "too_close_to_tell": 1}}, "PBE0-D3(BJ) against ωB97M-V": {"on_each_member's_sign": {"agree": 3, "disagree": 0}, "on_each_pair's_order": {"agree": 2, "disagree": 0, "too_close_to_tell": 1}, "mean_difference": 2.57, "mean_absolute_difference_as_percent_of_the_mean_size": 16.2, "mean_absolute_difference_in_changes_between_members_as_percent_of_their_mean_size": 50.8}, "r²SCAN-D4 against ωB97M-V": {"on_each_member's_sign": {"agree": 3, "disagree": 0}, "on_each_pair's_order": {"agree": 2, "disagree": 0, "too_close_to_tell": 1}, "mean_difference": -7.3, "mean_absolute_difference_as_percent_of_the_mean_size": 19.3, "mean_absolute_difference_in_changes_between_members_as_percent_of_their_mean_size": 76.1}, "LC-ωPBE-D3(BJ) against ωB97M-V": {"on_each_member's_sign": {"agree": 3, "disagree": 0}, "on_each_pair's_order": {"agree": 2, "disagree": 0, "too_close_to_tell": 1}, "mean_difference": 13.7, "mean_absolute_difference_as_percent_of_the_mean_size": 32.4, "mean_absolute_difference_in_changes_between_members_as_percent_of_their_mean_size": 60.7}, "CCSD(T) against ωB97M-V": {"on_each_member's_sign": {"agree": 3, "disagree": 0}, "on_each_pair's_order": {"agree": 2, "disagree": 0, "too_close_to_tell": 1}, "mean_difference": 3.63, "mean_absolute_difference_as_percent_of_the_mean_size": 18.4, "mean_absolute_difference_in_changes_between_members_as_percent_of_their_mean_size": 51.1}, "ωB97M-V in C-PCM against ωB97M-V": {"on_each_member's_sign": {"agree": 3, "disagree": 0}, "on_each_pair's_order": {"agree": 2, "disagree": 0, "too_close_to_tell": 1}, "mean_difference": -2.23, "mean_absolute_difference_as_percent_of_the_mean_size": 5.6, "mean_absolute_difference_in_changes_between_members_as_percent_of_their_mean_size": 23.0}}}]}